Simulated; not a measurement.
{"film": "amorphous Sn–Zn oxide (Sn:Zn = 1:2)", "defect": "one H in an oxygen vacancy", "series": "Single H atoms in oxygen vacancies in amorphous Sn–Zn oxide (Sn:Zn = 1:2), from site to site", "method": "Plane-wave PAW DFT in our DFT code, at the one k-point (¼, ¼, ¼) and at the film's own fixed lattice. r²SCAN found the structures, with the middle of a smooth cutoff at 330 eV in the searches and then at 540 eV. HSE06, DD-PBE0 and HISS are single points at those structures, at 510 eV. DD-PBE0 has 1/ε∞ = 0.269 of exact exchange, by the film's calculated ε∞, and HISS is a double range-separated hybrid. An even number of electrons was relaxed without spin, and then tested for a lower magnetic state in r²SCAN, but in the hybrids only at saddles with a narrow gap. \"HSE06, relaxed\" is no single point, but has each structure converged again in HSE06. At each charge DFT relaxed starting structures about the site, and for a full shell that stayed there a learned potential proposed more. The lowest form at the site was taken, which needn't be the lowest in the cell. Where hops were searched, it then settled, step by step, into any lower minimum that it reaches with its electrons kept, either over less than 0.2 eV or, if that minimum is no hop away, by a way no higher than its lowest hop. Values are for the settled form unless they say otherwise. Only forms with the H on metal were searched, and a hydroxyl beside trapped electrons may lie lower, as one did by 1.1 eV in r²SCAN in a cell of amorphous SnO₂. Further electrons count as the defect's if a metal within 4.2 Å of the H has a good share of them, so their trap may be a new bond beside it. Some starts at −1 moved metals, an O or the H by 1 to 3 Å to make room for one, and how fast such a form arises is unknown. The learned potential followed up only the first round of those starts, and only where that gave a new or lower form. A hop moves an O or H by over 1.5 Å to another site, or changes what an H is bonded to. It keeps any trapped electrons at every minimum and saddle on its way, and in r²SCAN has a barrier back of at least 0.15 eV. Its barrier is r²SCAN's highest saddle over the start, with no zero-point energy or correction for images. Where it has several, those within 0.1 eV of that one were tested too, and some lower ones, as where its prefactor is large. Its rate adds the waiting time over any of them that lengthens the wait by a quarter or more in some method. An untested one may still be the slowest. A rate is along that one way, and counts no time in any minimum but the start. A hop's end may fall further. A single hop may be undone, so these aren't the activation energies of diffusion. Climbing-image nudged elastic bands (NEBs) ran towards the likeliest neighbouring minima. A saddle was sought at each hump, and any that converged was relaxed down both sides, until saddles, or NEBs with no hump, joined the two ends, or a few rounds had run. The lowest hops found are given, with each sort of end in turn. Rates are from harmonic transition-state theory with quantum modes and no thermal expansion, times Skodje and Truhlar's tunnelling factor for a parabolic barrier. A prefactor is one saddle's rate divided by exp(−barrier/kT), so it includes the zero-point energy, which the barrier leaves out. Every method's rate has r²SCAN's prefactor, in which any other mode within 15 cm⁻¹ of zero counts as 15. The modes are the whole cell's, at the lower cutoff. Structures and charges are r²SCAN's. A metal counts as bonded to O and to H within 2.6 and 2.35 Å for Sn and 2.5 and 2.25 Å for Zn. A bond to O is broken or made if it passes that by 0.15 Å on both sides. Coordinates are in Å from the O, the vacant site, the H or the middle of two H.", "film's_making": "The film is modelled by 6 cubic and periodic cells of 154 atoms, with no surface and no hydrogen of their own. They're fully oxidised (Sn at +4, Zn at +2), so no cation dopes them, and they have no carriers. A learned potential cooled each from a melt, at 30 K/ps from 1,900 to 700 K, at no pressure. Its cations began mixed at random, and cells so small can't show whether they would separate. 1 more of this film's cells was dropped for beginning to crystallise. r²SCAN relaxed the cells to zero pressure, though a cube keeps a shear stress, mostly of 1 to 2 GPa, and aged them: it put a vacancy (neutral, and +2) or a proton at each O, or a hydride beside each metal atom, relaxed, undid that and relaxed again, and kept forms that were over 0.04 eV lower with no O–O or metal–metal bond. A wider search can still find lower ones. A sputtered or ALD film isn't made so, and its structure may differ.", "known_errors": "A random sample of defects was repeated, across some tens of amorphous oxides of In or Sn with various other cations. At the same structures, 55 r²SCAN barriers differed in VASP by 0.04 eV (root mean square; 5% of their mean). Against the RPA at the same structures, 227 barriers differed by 14% of their mean in r²SCAN, 8% in HSE06, 7% in DD-PBE0 and 18% in HISS (root mean squares). On average r²SCAN's were 7% lower, and HISS's 7% higher. The following tests are of the same methods in amorphous In–Ga–Zn oxides, and not in this film. At 34 sites r²SCAN's search was repeated with twice the effort and another seed. Of their 50 lowest barriers, 37 stayed within 0.05 eV. The rest moved by a median of 24%, and three several-fold, mostly as the defect began in another form. At the full cutoff and with opposite finite differences, 12 hops' r²SCAN prefactors moved by 0.08 of a decade (root mean square; 20%), but the harmonic approximation itself wasn't tested. Converged again in cells eight times as large, in r²SCAN at the lower cutoff, 61 barriers moved by 0.10 eV (root mean square; 12% of their mean), and most where the defect rearranges the film widely. Nine more had saddles whose filled level lay over r²SCAN's conduction edge or within 0.3 eV of it, and at least four of those ionised. Even with their electrons kept at the defect, the nine fell by 25% on average (17% in HSE06 at those structures), and two by over 75%.", "lab_check": "Nothing that this method gives for defects in this film has been checked against measurements. Against six measured amorphous oxides with Sn or Mg, HSE06's gaps were on average 31% too narrow, and HISS's and DD-PBE0's 12 and 15% off (root mean squares). What follows is of the same method in oxides of In, Ga and Zn alone. We found no measured barrier or rate that is known to be this defect's, so these values are unchecked. Models of films' anneals and transistors' drift that were built on like calculations have missed their tests against measurements.", "cell": {"atoms": "Sn22 Zn44 O88", "side_Å": 12.36, "film's_density_g/cm³": 5.98}, "site": "cell 1, site 118 (Sn2Zn), an O that was chosen at random, apart from its cell's others", "charges": [{"charge": "+1", "start": {"vacant_O_site_in_the_perfect_film": {"its_metals_(and_how_many_O_each_has)": "Sn at 2.00 Å (5 O), Sn at 2.06 Å (6 O), Zn at 2.09 Å (4 O)", "Bader_charge_e": -1.31, "electron's_potential_energy_over_the_mean_at_O_eV": 0.13}, "hydrogen_is": "H on metal", "hydrogen": [{"nearest_O_Å": 2.65, "its_metals": "Sn at 1.84 Å (5 O), Sn at 2.15 Å (5 O)", "Bader_charge_e": -0.44}]}, "search": "36 relaxations at neighbouring places, 32 NEBs and 31 saddles", "hops": [{"hop": "the O about the H rearrange", "saddles_on_the_way": 1, "H_moves_Å": [1.38], "film's_change": {"furthest_move": "O by 1.53 Å", "move_over_0.5_Å": "3 O and 3 Zn", "bonds_broken": "1 Sn–O and 4 Zn–O", "bonds_made": "1 Sn–O and 4 Zn–O"}, "saddle": {"its_unstable_mode_moves_most": "O", "hydrogen": [{"nearest_O_Å": 2.47, "its_metals": "Sn at 1.87 Å (5 O), Zn at 2.21 Å (4 O)", "Bader_charge_e": -0.46}], "moving_O's_metals": "Zn at 1.92 Å (3 O), Zn at 1.98 Å (4 O), Sn at 2.01 Å (5 O)", "atoms_within_3.5_Å_of_the_moving_O_xyz": "O 0.00 0.00 0.00; Zn 1.25 1.45 0.14; Zn -1.15 1.04 -1.24; Sn -0.34 -1.04 1.69; H 0.74 -2.35 0.91; O 0.29 -1.19 -2.47; O 2.36 0.75 -1.22; Sn 2.04 -1.44 -1.38; O -2.30 -1.56 1.17; O -1.04 0.61 2.77; O 0.89 2.34 1.72; O -1.62 2.64 0.02; O 0.10 2.06 -2.39; O 1.76 -0.60 2.71; Sn -1.19 2.47 1.98; O -2.86 0.46 -1.83", "imaginary_wavenumber_cm⁻¹": 72}, "end": {"hydrogen_is": "H on metal", "hydrogen": [{"nearest_O_Å": 2.433, "its_metals": "Zn at 1.76 Å (4 O), Sn at 2.01 Å (5 O)", "Bader_charge_e": -0.46}]}, "end_over_the_start_eV": {"r²SCAN": 0.15, "HSE06": 0.23, "DD-PBE0": 0.24, "HISS": 0.31}, "barrier_eV": {"r²SCAN": 0.46, "HSE06": 0.46, "DD-PBE0": 0.46, "HISS": 0.45, "HSE06, relaxed": 0.48}, "barrier's_range_across_methods": {"eV": 0.02, "percent_of_their_mean": 5}, "zero-point_change_eV": -0.02, "rates": {"100 °C": {"prefactor_THz": 16.0, "log10_of_the_rate_per_second": {"r²SCAN": 7.0, "HSE06": 7.0, "DD-PBE0": 7.1, "HISS": 7.1, "HSE06, relaxed": 6.8}, "range_in_decades": 0.3, "H's_rate_over_D's": 1.1}, "250 °C": {"prefactor_THz": 15.0, "log10_of_the_rate_per_second": {"r²SCAN": 8.8, "HSE06": 8.8, "DD-PBE0": 8.8, "HISS": 8.8, "HSE06, relaxed": 8.6}, "range_in_decades": 0.2, "H's_rate_over_D's": 1.0}, "400 °C": {"prefactor_THz": 15.0, "log10_of_the_rate_per_second": {"r²SCAN": 9.7, "HSE06": 9.8, "DD-PBE0": 9.8, "HISS": 9.8, "HSE06, relaxed": 9.6}, "range_in_decades": 0.2, "H's_rate_over_D's": 1.0}}, "notes": ["At the end, relaxing in HSE06 led to another structure, with a move of 0.6 Å, so that has no value."]}, {"hop": "H moves among the metals", "saddles_on_the_way": 3, "H_moves_Å": [2.43], "film's_change": {"furthest_move": "O by 1.56 Å", "move_over_0.5_Å": "4 O and 3 Zn", "bonds_broken": "1 Sn–O and 5 Zn–O", "bonds_made": "2 Sn–O and 6 Zn–O"}, "saddle": {"its_unstable_mode_moves_most": "Zn", "hydrogen": [{"nearest_O_Å": 2.413, "its_metals": "Zn at 1.59 Å (3 O), Zn at 1.67 Å (4 O)", "Bader_charge_e": -0.4}], "moving_O's_metals": "Zn at 1.96 Å (4 O), Sn at 1.97 Å (5 O), Zn at 1.98 Å (4 O)", "atoms_within_3.5_Å_of_the_moving_O_xyz": "O 0.00 0.00 0.00; Zn 0.97 1.70 -0.18; Sn -0.48 -0.71 1.78; Zn -1.16 0.80 -1.40; H -1.30 -1.80 -0.93; O 0.49 -0.95 -2.54; O 2.38 0.85 -1.28; O 0.86 2.38 1.57; Sn 2.24 -1.29 -1.54; O -2.40 -1.28 1.31; O 1.61 -0.56 2.51; O -1.52 2.69 -0.07; O 0.14 2.08 -2.30; O -1.11 0.88 2.86; Sn -1.22 2.66 1.91", "imaginary_wavenumber_cm⁻¹": 64}, "end": {"hydrogen_is": "H on metal", "hydrogen": [{"nearest_O_Å": 2.43, "its_metals": "Zn at 1.61 Å (4 O), Zn at 1.68 Å (4 O), Zn at 2.23 Å (4 O)", "Bader_charge_e": -0.41}]}, "end_over_the_start_eV": {"r²SCAN": 0.56, "HSE06": 0.62, "DD-PBE0": 0.63, "HISS": 0.73, "HSE06, relaxed": 0.62}, "barrier_eV": {"r²SCAN": 0.82, "HSE06": 0.84, "DD-PBE0": 0.84, "HISS": 0.88, "HSE06, relaxed": 0.84}, "barrier's_range_across_methods": {"eV": 0.07, "percent_of_their_mean": 8}, "zero-point_change_eV": -0.01, "rates": {"100 °C": {"prefactor_THz": 16.0, "log10_of_the_rate_per_second": {"r²SCAN": 2.2, "HSE06": 1.8, "DD-PBE0": 1.8, "HISS": 1.3, "HSE06, relaxed": 1.8}, "range_in_decades": 0.9, "H's_rate_over_D's": 0.7}, "250 °C": {"prefactor_THz": 19.0, "log10_of_the_rate_per_second": {"r²SCAN": 5.4, "HSE06": 5.2, "DD-PBE0": 5.1, "HISS": 4.8, "HSE06, relaxed": 5.2}, "range_in_decades": 0.6, "H's_rate_over_D's": 0.8}, "400 °C": {"prefactor_THz": 22.0, "log10_of_the_rate_per_second": {"r²SCAN": 7.2, "HSE06": 7.0, "DD-PBE0": 7.0, "HISS": 6.7, "HSE06, relaxed": 7.0}, "range_in_decades": 0.5, "H's_rate_over_D's": 0.9}}}, {"hop": "from H on metal to a hydroxyl", "saddles_on_the_way": 1, "H_moves_Å": [2.22], "film's_change": {"furthest_move": "Zn by 0.56 Å", "move_over_0.5_Å": "1 Zn and 1 O", "bonds_broken": "1 Sn–O", "bonds_made": "1 Zn–O"}, "saddle": {"its_unstable_mode_moves_most": "H", "hydrogen": [{"nearest_O_Å": 1.56, "its_metals": "Sn at 1.79 Å (4 O)", "Bader_charge_e": -0.07}], "atoms_within_3.5_Å_of_the_moving_H_xyz": "H 0.00 0.00 0.00; O 0.98 0.32 1.17; Sn -1.79 -0.02 -0.03; Zn 2.39 -0.77 0.40; Zn -0.09 2.20 -1.50; O -1.66 -1.87 1.08; O 2.26 -0.64 -1.53; O -1.95 1.71 -1.30; O -2.25 1.47 1.29; Sn 1.28 2.39 1.43; Zn 0.79 -0.50 2.99; O -0.19 3.14 0.11; Zn -0.05 -3.04 0.93; Sn 0.98 -0.70 -3.08; O 1.07 1.52 -2.80", "imaginary_wavenumber_cm⁻¹": 944}, "end": {"hydrogen_is": "a hydroxyl", "hydrogen": [{"nearest_O_Å": 0.979, "next_O_Å": 2.85, "between_those_O_Å": 3.49, "nearest_O's_metals": "Zn at 2.05 Å (5 O), Zn at 2.07 Å (4 O), Sn at 2.24 Å (6 O)", "Bader_charge_e": 0.5}], "trapped_electrons": {"of_the_highest_filled_level": "Sn with 4 O has 24% (and gains 1.01 e)"}}, "end_over_the_start_eV": {"r²SCAN": -0.06, "HSE06": -0.22, "DD-PBE0": -0.23, "HISS": -0.3, "HSE06, relaxed": -0.22}, "barrier_eV": {"r²SCAN": 0.92, "HSE06": 0.85, "DD-PBE0": 0.84, "HISS": 0.8, "HSE06, relaxed": 0.86}, "barrier's_range_across_methods": {"eV": 0.12, "percent_of_their_mean": 14}, "zero-point_change_eV": 0.02, "rates": {"100 °C": {"prefactor_THz": 3.3, "log10_of_the_rate_per_second": {"r²SCAN": 0.1, "HSE06": 1.1, "DD-PBE0": 1.1, "HISS": 1.6, "HSE06, relaxed": 0.9}, "range_in_decades": 1.6, "H's_rate_over_D's": 2.0}, "250 °C": {"prefactor_THz": 2.8, "log10_of_the_rate_per_second": {"r²SCAN": 3.6, "HSE06": 4.3, "DD-PBE0": 4.3, "HISS": 4.7, "HSE06, relaxed": 4.2}, "range_in_decades": 1.1, "H's_rate_over_D's": 1.6}, "400 °C": {"prefactor_THz": 2.6, "log10_of_the_rate_per_second": {"r²SCAN": 5.5, "HSE06": 6.1, "DD-PBE0": 6.1, "HISS": 6.4, "HSE06, relaxed": 6.0}, "range_in_decades": 0.9, "H's_rate_over_D's": 1.5}}}]}], "note_on_the_runs": "A run of rough relaxations has up to four, with the time of all and the steps of the longest.", "run_times": ["rough r²SCAN relaxations of a search, in our DFT code, 9 runs (154 atoms): 336 to 1,173 s each on 4 vCPUs (AMD EPYC, Intel Xeon).", "rough r²SCAN bands, with their saddles and descents, in our DFT code, 32 runs (154 atoms): 197 to 2,518 s each on 4 vCPUs (AMD EPYC, Intel Xeon).", "r²SCAN saddle search and single point, in our DFT code, 3 runs (154 atoms): 195 to 230 s each on 8 vCPUs (AMD EPYC, Intel Xeon).", "single points in HSE06, DD-PBE0, HISS, with the search for lower states, in our DFT code, 6 runs (154 atoms): 35 to 57 s each on one H100.", "HSE06 saddle search and single point, in our DFT code, 3 runs (154 atoms): 30 to 39 s each on one H100.", "r²SCAN relaxation and single point, in our DFT code, 3 runs (154 atoms): 171 to 210 s each on 8 vCPUs (AMD EPYC, Intel Xeon).", "HSE06 relaxation and single point, in our DFT code, 3 runs (154 atoms): 22 to 25 s each on one H100.", "the whole cell's rough r²SCAN force constants, by finite differences, in our DFT code, 4 runs (154 atoms): 142 to 177 s each on one H100."]}